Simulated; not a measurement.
{"formula": "Y4RuAl", "space_group": "C2/c", "property": "plasma frequency and Fermi velocity", "method": {"name": "r²SCAN", "program": "The DFT code and BoltzTraP2 26.3.1", "known_error": "In our tests on 28 metals, its plasma frequencies missed the measured ones by 13% in the median and were mostly too high, most of all in the magnets Fe and FeSn, at 1.7 and 2.6 times the measured."}, "notes": ["BoltzTraP2 interpolated the bands from 1505 irreducible k-points. The sums over the Fermi surface are at 300 K, without spin–orbit coupling. The plasma frequency is Drude's, unscreened. All electrons are taken to have one mean free path λ, which isn't calculated. Correlations that make electrons heavier are left out."], "values": {"plasma_frequency_eV": 2.18, "rms_fermi_velocity_1e5_m_per_s": 2.38, "resistivity_times_mean_free_path_1e-16_ohm_m2": 26.1, "lowest_plasma_frequency_eV": 1.82, "highest_plasma_frequency_eV": 2.57, "resistivity_times_mean_free_path_along_best_axis_1e-16_ohm_m2": 19.4, "resistivity_times_mean_free_path_along_worst_axis_1e-16_ohm_m2": 35.1}, "structure": {"cell": {"a": 8.573, "b": 12.676, "c": 6.21, "beta": 107.12}, "sites": [["Y", "8f", 0.1067, 0.1686, 0.0429], ["Y", "8f", 0.2095, 0.4214, 0.4048], ["Ru", "4e", 0, 0.0015, 0.25], ["Al", "4e", 0, 0.6249, 0.25]], "relaxed_in": "r²SCAN", "starting_structure": "a guess, made by putting other elements into a known structure and scaling its cell"}, "ground_state": {"method": "r²SCAN", "program": "dft", "energy_above_hull_meV_per_atom": 53, "magnetic_order": "none"}, "notes_on_the_results": {"notes": ["The plasma frequency is 2.57 eV at 13° from c, 2.09 at 13° from the normal to the bc plane and 1.82 along b, with a root mean square of 2.18. On their own k-mesh, these sums have 0.87 states per eV and atom at the Fermi level.", "The resistivity times λ is 19.4 × 10⁻¹⁶ Ω m² at 9° from c, 28.8 at 9° from the normal to the bc plane and 35.1 along b, with a harmonic mean of 26.1."]}, "run_times": {"this_property": ["r²SCAN single point with band energies, 7 runs (12 atoms, 150 k-points): from 12 s (bands at 76 k-points) to 55 s (bands at 1,505 k-points) on 16 vCPUs (AMD EPYC), summing to 3.1 min.", "BoltzTraP2, band interpolation and Boltzmann transport, 4 runs (12 atoms, 8 bands): from 2 s (76 irreducible k-points) to 11 s (1,505 irreducible k-points) on 4 vCPUs (AMD EPYC), summing to 20 s.", "Together these used 52 vCPU-minutes."]}}